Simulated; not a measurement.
{"title": "Electromigration barriers: the W interstitial in W5Si3", "crystal": {"formula": "W5Si3", "structure": "W5Si3 type", "space group": "I4/mcm (140)", "r²SCAN conventional cell's edges in Å, and its angles": [9.618, 9.618, 4.94, 90.0, 90.0, 90.0]}, "method": "Plane-wave PAW DFT in our DFT code, in a periodic cell of 128 sites, at the perfect crystal's lattice at 0 K, with no spin–orbit coupling or zero-point energy. The learned potential PET-MAD proposed the starting structures, and gives none of the values. Structures and vibrations are r²SCAN's, without spin, with 0.25 eV of Gaussian smearing and k-points about 0.23 Å⁻¹ apart. Energies are single points on an interpolated mesh that is three times as fine, extrapolated from 0.15 eV of smearing to none, each with a search for lower electronic and magnetic states at 0.33 Å⁻¹. PBEsol and RPBE take those structures, scaled to their own volumes of the crystal. The smooth cutoff's middle is 360 eV in r²SCAN and 360 eV in the others. Each energy is corrected to zero pressure, by r²SCAN's stress and bulk modulus. The vibrations of the saddle of hop 6 were run separately, in 19 minutes on an H100, and aren't among its listed runs.", "lab_check": "This method missed its lab check. The main method differed from the measured values of 12 energies of vacancies' formation and migration by 12% on average; 5 elements' activation energies of self-diffusion by 3% on average; 5 elements' diffusion coefficients at high temperatures by a factor of 6.9 on average (all too low); 7 tracers' activation energies in compounds by 27% on average (5 too high); and 4 tracers' diffusion coefficients in compounds by a factor of 110 on average (all too low). Those are in Al, Co, Cu, Mo, MoSi2, Ni2Si, Ni3Al, NiAl, TiAl and W, and we found no firm value for Ru, Rh or Ir. Only the compounds' tracers were outside our limits. Compounds were taken as exactly stoichiometric, though a slight excess of one element can move their energies by more than these misses.", "our_tests": "In r²SCAN, in five or six crystals of high symmetry, cells of over twice the size moved 24 single defects' formation energies by 2% on average (0.13 eV at most), and 10 vacancies' barriers by 2% (0.08 eV). One of those cells' 9 searches for an interstitial missed its lowest form, by 0.2 eV. Denser k-points moved such energies by under 1% on average, and prefactors by up to threefold. A second search, on another potential, repeated 20 of 20 defects' barriers, and VASP's single points differed on 13 by under 1% on average (0.04 eV at most). A search can still miss a lower form or route. ", "about": "As this defect travels it carries 1 W atom with it. A migration barrier is the highest saddle of the lowest route found on which the defect advances without end, over the lowest form that has the same atoms, which needn't lie on that route. How much it carries depends on its number too, so the activation energy adds its formation energy, with atoms taken from or given to the bulk. That is an effective energy at 300 °C, with the chemical potentials that the bulk's single defects set at the exact composition. Rates are from classical harmonic transition-state theory, with the forms in equilibrium with each other, and are poor for barriers under about 0.15 eV. All methods use r²SCAN's vibrations of all the free atoms, in which any mode under 1.0 THz counts as that, but for a saddle's unstable one. Diffusion is that of a walk on the listed hops. A hop with no prefactor of its own takes that of r²SCAN's limiting one, and a form with no vibrations of its own takes the entropy of r²SCAN's lowest. The walk's count of parallel paths can be threefold off. The temperatures stand for a working chip, an accelerated test and the hottest step in making its wiring, at zero pressure. The current's force isn't calculated here. Lengths are in Å, volumes in Å³, charges in e and moments in μB. Bader charges are rough, and are left out where the program found their basins unstable. In r²SCAN the W interstitial rests at 0 K as W on Si's site and Si interstitial, which is 0.73 eV lower, and its barrier counts from there.", "search": {"about": "The potential tried the extra atom's hops, alone and in exchange with a neighbour. The defect could have at most two further misplaced atoms or empty sites, within about 5 Å. It sought no saddle over 7 eV. r²SCAN screened the likely hops by single points, and refined the lowest routes by climbing-image elastic bands.", "on the potential": {"forms": 12, "elastic bands": 619}, "in r²SCAN": {"single points": 40, "relaxations": 8, "elastic bands": 10}}, "effective formation energy of its lowest form, eV": {"r²SCAN": 5.26, "PBEsol": 5.12, "RPBE": 4.72, "spread": "0.54 eV, or 11% of their mean size"}, "binding energy of form 1 against its parts far apart (W on Si's site and Si interstitial), in eV, positive if bound": {"r²SCAN": 0.67, "PBEsol": 0.68, "RPBE": 0.72}, "supercell": [[9.6182, -9.6182, 0.0], [-9.6182, -9.6182, 0.0], [9.6182, 0.0, -9.881]], "perfect crystal, in r²SCAN": {"Si": {"mean Bader charge": -0.49, "mean Bader volume": 13.1}, "W": {"mean Bader charge": 0.29, "mean Bader volume": 14.98}}, "forms, with energies over each method's lowest": [{"form": 1, "energy, eV": {"r²SCAN": 0.0, "PBEsol": 0.0, "RPBE": 0.0}, "in r²SCAN": {"parts": [{"part": "W on Si's site", "site's multiplicity and symmetry": "8, m.2m", "neighbours": {"W": "2 at 2.59, 1 at 2.69, 2 at 2.73, 1 at 2.76, 1 at 2.79, 1 at 2.84, 1 at 2.96, 1 at 2.97", "Si": "1 at 2.71, 1 at 3.05"}, "Bader charge": 0.11, "Bader volume": 15.0}, {"part": "Si interstitial", "neighbours": {"Si": "1 at 2.29, 1 at 2.84", "W": "1 at 2.32, 1 at 2.42, 1 at 2.44, 2 at 2.59, 1 at 2.62, 1 at 2.71, 1 at 2.73"}, "Bader charge": -0.22, "Bader volume": 11.5}], "dumbbell": "Si and W share W's site, 2.32 Å apart along about ⟨1-10⟩.", "the parts' distances from each other, from an antisite's lattice site": [2.75], "other atoms far off any site, with that distance": [["W", 1.19], ["Si", 0.72], ["Si", 0.62]], "structure": {"elements, in order": "Si48W81", "positions": [[4.7616, -14.405, -3.7131], [4.7303, -14.4375, -6.2086], [6.4091, -11.1977, -4.9068], [7.9948, -12.8035, -7.3911], [6.4176, -8.0139, -7.4301], [0.0121, -9.6548, -1.2075], [0.0185, -9.6607, -3.7123], [3.1795, -11.2403, -2.4772], [1.7578, -6.6128, -1.7898], [3.2194, -8.0047, -4.9459], [1.6079, -3.2329, -4.7976], [4.84, -4.8079, -3.7152], [4.906, -4.7816, -6.2314], [8.007, -6.4213, -4.9315], [6.4251, -1.6364, -4.9339], [8.0016, -3.1902, -7.4161], [6.4403, -17.6028, -7.3393], [4.7865, -4.8213, -8.6486], [4.7807, -14.4118, -1.2238], [-1.6046, -6.415, -0.1563], [6.4262, -11.234, 0.0157], [7.8237, -12.6348, -1.8997], [6.4104, -7.9905, -2.4748], [9.6173, -9.611, -1.2356], [9.6155, -9.5995, -3.7074], [3.1757, -1.6275, -2.4792], [1.6083, -16.0472, -2.4674], [12.791, -8.016, -4.9295], [1.6006, -12.823, -4.9427], [9.6355, -9.5844, -6.191], [9.5999, -9.6603, -8.621], [12.8206, -11.2206, -7.3938], [11.2359, -6.4253, -7.4105], [3.1805, -7.9951, 0.0497], [1.6065, -3.2146, -0.0932], [4.8455, -14.4017, -8.6358], [4.8343, -4.8064, -1.2246], [-1.619, -16.0435, 0.045], [-3.1879, -11.235, -0.0223], [-1.6159, -12.8201, -2.4561], [-3.1294, -7.9362, -2.5728], [-0.0114, -9.7069, -6.2293], [0.02, -9.5863, -8.652], [3.1981, -11.2289, -7.4208], [1.6302, -6.4237, -7.3962], [-6.4179, -8.009, -0.0214], [1.6067, -12.8226, 0.0085], [-0.8661, -4.0828, -3.7023], [4.0608, -12.2634, -4.9713], [10.3564, -11.7686, -7.4249], [4.8108, -9.6125, -6.1856], [9.6365, -14.3812, -6.0707], [6.7778, -13.6332, -5.1079], [7.4511, -10.3297, -7.4296], [8.9035, -11.663, -5.0422], [2.1643, -10.348, -4.9798], [12.3022, -13.6737, -7.4593], [5.5136, -12.2477, -7.4464], [-0.6035, -7.5683, -2.4437], [5.54, -6.962, -4.9721], [0.8632, -5.6274, -3.7148], [4.7987, -9.6071, -3.6999], [2.1532, -8.9724, -2.4607], [2.8764, -5.5061, -5.1659], [4.1112, -6.9471, -2.4691], [-2.7311, -5.3903, -2.4737], [7.4707, -8.8843, -4.9621], [0.7642, -7.679, -5.1477], [4.0768, -2.664, -4.9474], [0.7459, -11.7928, -7.4043], [14.4411, -9.6086, -6.1675], [9.6136, -4.818, -6.2019], [6.9852, -4.0912, -4.9372], [7.4622, -0.7162, -7.4335], [-0.7285, -11.7955, -4.9408], [11.7717, -10.3619, -4.9354], [2.6389, -13.674, -7.3864], [5.5347, -2.6389, -7.4124], [4.0725, -12.2617, 0.0166], [0.6358, -2.1475, -2.5011], [4.7978, -9.6073, -1.2173], [-0.0319, -4.7796, -1.359], [-2.6974, -4.1116, 0.1403], [7.4579, -10.2803, -2.4702], [-0.6811, -2.1066, 0.1089], [2.1575, -10.355, 0.0324], [2.7208, -4.1237, -2.4625], [5.4596, -12.2609, -2.4734], [8.8828, -7.4598, -2.4618], [5.4402, -16.5666, -4.929], [-0.0059, -14.4344, -3.7006], [-4.798, -9.6127, -3.7015], [2.1515, -18.5167, -2.4728], [2.632, -15.166, -4.9337], [4.0826, -16.5725, -2.4455], [6.9699, -5.5383, -2.4633], [-2.1341, -8.9737, -4.9337], [10.3369, -7.4609, -4.931], [8.8598, -7.4596, -7.3692], [5.5364, -6.9609, 0.0114], [9.6109, -4.8216, -8.6914], [14.4425, -9.6024, -8.6333], [11.7781, -8.8966, -7.3878], [2.7199, -5.4809, 0.1234], [13.7076, -6.9683, -7.4206], [6.9898, -5.5677, -7.4029], [7.4615, -8.8837, 0.0035], [0.6676, -7.521, 0.1793], [-5.5398, -12.2623, -0.0165], [0.7144, -11.7916, -2.4643], [-4.7804, -9.5939, -1.2519], [-0.0074, -14.4409, -1.2079], [-2.6422, -13.6951, -0.0137], [-2.1404, -10.3445, -2.441], [-0.7253, -11.7853, 0.0083], [-7.4615, -10.3663, -0.038], [2.6332, -13.7058, -2.4626], [-4.0795, -12.2726, -2.4719], [8.8989, -17.1041, -7.4079], [-4.0581, -6.9601, -0.0244], [9.6121, -14.4319, -8.5974], [4.8166, -9.6253, -8.6672], [2.1853, -8.9215, -7.4828], [2.6468, -15.1608, -0.0071], [4.1134, -6.9836, -7.4774], [6.9433, -15.1448, -7.3932], [-2.1539, -8.8842, 0.0033], [0.7335, -17.0747, -0.0308], [-1.6393, -6.4435, -4.7805]]}}}, {"form": 2, "energy, eV": {"r²SCAN": 0.18, "PBEsol": 0.17, "RPBE": 0.25}, "in r²SCAN": {"parts": [{"part": "W on Si's site", "site's multiplicity and symmetry": "8, m.2m"}, {"part": "Si interstitial", "neighbours": {"Si": "1 at 2.09, 1 at 2.50", "W": "2 at 2.31, 1 at 2.54, 2 at 2.57, 2 at 2.70"}}], "dumbbell": "Si and Si share Si's site, 2.09 Å apart along about ⟨001⟩.", "the parts' distances from each other, from an antisite's lattice site": [4.02], "other atoms far off any site, with that distance": [["Si", 1.06]], "its vibrations' entropy over form 1's, with thermal expansion, in k": 1.8, "its share of these defects at 300 °C": 0.07}}, {"form": 3, "energy, eV": {"r²SCAN": 0.73, "PBEsol": 0.78, "RPBE": 0.77}, "in r²SCAN": {"parts": [{"part": "W interstitial", "neighbours": {"Si": "2 at 2.28", "W": "4 at 2.51"}}], "other atoms far off any site, with that distance": [["Si", 0.77], ["Si", 0.77]]}}, {"form": 4, "energy, eV": {"r²SCAN": 1.21, "PBEsol": 1.13, "RPBE": 1.1}, "in r²SCAN": {"parts": [{"part": "W on Si's site", "site's multiplicity and symmetry": "8, m.2m"}, {"part": "Si interstitial", "neighbours": {"W": "1 at 2.21, 1 at 2.36, 1 at 2.44, 1 at 2.51, 1 at 2.62, 1 at 2.74", "Si": "1 at 2.24, 1 at 2.64"}}], "dumbbell": "Si and W share W's site, 2.21 Å apart.", "the parts' distances from each other, from an antisite's lattice site": [2.67], "other atoms far off any site, with that distance": [["W", 1.12]]}}, {"form": 5, "energy, eV": {"r²SCAN": 1.71, "PBEsol": 1.67, "RPBE": 1.67}, "in r²SCAN": {"parts": [{"part": "W interstitial", "neighbours": {"Si": "1 at 2.27", "W": "2 at 2.42, 1 at 2.45, 2 at 2.70, 1 at 2.94"}}], "dumbbell": "W and Si share Si's site, 2.27 Å apart.", "other atoms far off any site, with that distance": [["Si", 0.98], ["W", 0.71]]}}, {"form": 6, "energy, eV": {"r²SCAN": 1.93, "PBEsol": 1.83, "RPBE": 1.73}, "in r²SCAN": {"parts": [{"part": "Si on W's site", "site's multiplicity and symmetry": "16, m.."}, {"part": "W on Si's site", "site's multiplicity and symmetry": "8, m.2m"}, {"part": "W interstitial", "neighbours": {"Si": "1 at 2.27, 2 at 2.34, 1 at 2.48", "W": "1 at 2.41, 1 at 2.76, 1 at 2.79, 1 at 2.81, 1 at 2.84"}}], "the parts' distances from each other, from an antisite's lattice site": [2.83, 1.52, 3.83], "other atoms far off any site, with that distance": [["Si", 0.83], ["Si", 0.63], ["W", 0.61]]}}, {"form": 7, "energy, eV": {"r²SCAN": 2.41, "PBEsol": 2.32, "RPBE": 2.26}, "in r²SCAN": {"parts": [{"part": "W interstitial", "neighbours": {"W": "2 at 2.38, 1 at 2.45", "Si": "2 at 2.39, 1 at 2.69"}}], "other atoms far off any site, with that distance": [["W", 0.8], ["W", 0.79]]}}], "hops, with energies likewise": [{"hop": 1, "from form": 1, "to form": 4, "moves": ["Si goes 1.33 Å", "W goes 1.11 Å along about ⟨1-10⟩, from off the sites to W's site", "W goes 0.94 Å, from W's site to off the sites"], "saddle, eV": {"r²SCAN": 1.37, "PBEsol": 1.27, "RPBE": 1.24}}, {"hop": 2, "from form": 5, "to form": 5, "moves": ["W goes 1.04 Å along about ⟨110⟩, from W's site to off the sites", "W goes 1.04 Å along about ⟨110⟩, from off the sites to W's site"], "saddle, eV": {"r²SCAN": 1.71, "PBEsol": 1.67, "RPBE": 1.64}}, {"hop": 3, "from form": 5, "to form": 2, "moves": ["Si goes 1.81 Å along about ⟨111⟩", "W goes 1.24 Å, from off the sites to Si's site"], "saddle, eV": {"r²SCAN": 2.02, "PBEsol": 1.93, "RPBE": 1.96}, "r²SCAN Vineyard prefactor from form 1, THz": 32.0}, {"hop": 4, "from form": 3, "to form": 2, "moves": ["Si goes 2.1 Å along about ⟨1-11⟩, from Si's site to off the sites", "W goes 1.5 Å, from off the sites to Si's site"], "saddle, eV": {"r²SCAN": 2.0, "PBEsol": 1.93, "RPBE": 1.92}, "r²SCAN Vineyard prefactor from form 1, THz": 4.7}, {"hop": 5, "from form": 4, "to form": 6, "moves": ["Si goes 1.48 Å along about ⟨01-1⟩, from off the sites to W's site", "W goes 1.25 Å, from W's site to off the sites"], "saddle, eV": {"r²SCAN": 2.03, "PBEsol": 1.92, "RPBE": 1.82}}, {"hop": 6, "from form": 2, "to form": 6, "moves": ["Si goes 2.71 Å, from off the sites to W's site", "Si goes 1.69 Å, from off the sites to Si's site", "W goes 1.56 Å, from W's site to off the sites"], "saddle, eV": {"r²SCAN": 2.29, "PBEsol": 2.23, "RPBE": 2.17}, "r²SCAN Vineyard prefactor from form 1, THz": 2.0}, {"hop": 7, "from form": 1, "to form": 1, "moves": ["Si goes 2.48 Å along about ⟨001⟩", "W goes 1.21 Å along about ⟨1-10⟩, from W's site to off the sites", "W goes 1.21 Å along about ⟨1-10⟩, from off the sites to W's site"], "saddle, eV": {"r²SCAN": 2.39, "PBEsol": 2.33, "RPBE": 2.22}, "r²SCAN Vineyard prefactor from form 1, THz": 4.6}, {"hop": 8, "from form": 7, "to form": 3, "moves": ["W goes 1.52 Å along about ⟨-122⟩, from W's site to off the sites", "W goes 1.18 Å, from off the sites to W's site"], "saddle, eV": {"r²SCAN": 2.54, "PBEsol": 2.42, "RPBE": 2.37}, "r²SCAN Vineyard prefactor from form 1, THz": 3.3}], "directions": {"in the basal plane": {"the hops in one period of r²SCAN's route, each in some orientation and sense": [3, 4, 4, 3, 2, 3, 4, 4, 3, 2], "limiting hop": {"r²SCAN": 3, "PBEsol": 3, "RPBE": 3}, "migration barrier, eV": {"r²SCAN": 2.02, "PBEsol": 1.93, "RPBE": 1.96, "spread": "0.09 eV, or 4% of their mean size"}, "form 1 isn't on this route, whose barrier from its own lowest form is, in eV": {"r²SCAN": 1.84, "PBEsol": 1.77, "RPBE": 1.71}, "each method's limiting saddle over the plain W interstitial, eV": {"r²SCAN": 1.29, "PBEsol": 1.15, "RPBE": 1.19}, "activation energy, with its formation, eV": {"r²SCAN": 7.28, "PBEsol": 7.06, "RPBE": 6.67, "spread": "0.61 eV, or 9% of their mean size"}, "r²SCAN migration volume": 0.7, "rates": {"r²SCAN unstable mode, i THz": 1.8, "r²SCAN Vineyard prefactor from form 1, in the fixed cell, THz": 32.0, "modes too soft to be harmonic, which count as 1.0 THz, with a slightly unstable one negative": [0.9], "prefactor with thermal expansion, as used, THz": 43.0, "log10 of the passages over one such saddle each way, per second, over the number of defects in the lowest form": {"100 °C": {"r²SCAN": -13.7, "PBEsol": -12.5, "RPBE": -12.8, "spread": 1.2}, "300 °C": {"r²SCAN": -4.1, "PBEsol": -3.4, "RPBE": -3.6, "spread": 0.7}, "400 °C": {"r²SCAN": -1.5, "PBEsol": -0.9, "RPBE": -1.0, "spread": 0.6}}}, "log10 of the defect's own diffusion coefficient at 300 °C, in cm²/s": {"r²SCAN": -20.3, "PBEsol": -19.6, "RPBE": -19.6}, "limiting saddle, in r²SCAN": {"moving atoms": [{"element": "Si", "off the straight line": 0.25, "neighbours": {"W": "1 at 2.21, 1 at 2.28, 1 at 2.36, 1 at 2.49, 1 at 2.53, 1 at 2.57, 1 at 2.71", "Si": "1 at 2.41"}, "Bader charge": 0.0, "Bader volume": 10.6}, {"element": "W", "off the straight line": 0.36, "neighbours": {"Si": "1 at 2.21, 1 at 2.70", "W": "1 at 2.39, 1 at 2.47, 1 at 2.53, 1 at 2.62, 1 at 2.79, 1 at 2.83, 1 at 2.93"}, "Bader charge": -0.35, "Bader volume": 15.1}], "structure": {"elements, in order": "Si48W81", "positions": [[4.7918, -14.3992, -3.6748], [4.8464, -14.4611, -6.1987], [6.4394, -11.2854, -4.933], [8.0154, -12.7912, -7.3456], [6.4111, -8.0109, -7.3923], [0.0566, -9.7643, -1.1572], [-0.031, -9.5826, -3.6968], [3.1899, -11.2361, -2.5005], [1.6275, -6.4046, -2.5017], [3.1974, -8.0099, -4.9209], [1.6539, -3.1575, -5.1664], [4.805, -4.8053, -3.7183], [4.8071, -4.8089, -6.1695], [8.0005, -6.4274, -4.9431], [6.4281, -1.6148, -4.9362], [8.0118, -3.1969, -7.3955], [6.4213, -17.6156, -7.6115], [4.7974, -4.8169, -8.6144], [4.7194, -14.3878, -1.163], [-1.6111, -6.4142, 0.0898], [6.4229, -11.2154, -0.0128], [8.0074, -12.7929, -2.4231], [6.417, -8.012, -2.49], [9.6199, -9.6108, -1.2571], [9.6232, -9.6208, -3.7086], [3.2124, -1.5928, -2.4937], [1.6113, -16.0326, -2.4961], [12.7951, -8.009, -4.9734], [1.6272, -12.8001, -4.948], [9.6152, -9.6174, -6.1613], [9.6174, -9.6379, -8.6053], [12.8108, -11.2394, -7.3864], [11.2535, -6.4178, -7.3598], [3.231, -7.9995, -0.0025], [1.6263, -3.1882, -0.0103], [4.7155, -14.3802, -8.7115], [4.7999, -4.7994, -1.2749], [-1.6046, -16.0448, -0.0794], [-3.1865, -11.1958, -0.0192], [-1.6049, -12.7941, -2.5272], [-3.133, -7.9738, -2.4273], [0.0154, -9.6136, -6.2161], [0.0327, -9.6691, -8.6989], [3.1956, -11.239, -7.3963], [1.6039, -6.4268, -7.3971], [-6.402, -8.0027, -0.0039], [1.6206, -12.805, -0.0039], [-2.0725, -6.57, -6.0323], [4.1054, -12.2928, -4.9521], [10.3284, -11.7735, -7.4106], [4.8131, -9.6351, -6.1752], [9.5138, -14.5466, -6.1696], [6.9531, -13.7846, -4.932], [7.4574, -10.3518, -7.3983], [8.9269, -11.7671, -4.9345], [2.1362, -10.3253, -4.9271], [12.2739, -13.7226, -7.4151], [5.5328, -12.285, -7.43], [-0.5282, -7.629, -2.0091], [5.5295, -6.96, -4.9453], [0.1811, -4.5534, -3.732], [4.816, -9.6325, -3.7127], [2.1326, -8.8908, -2.4369], [2.6533, -5.5064, -4.9257], [4.0679, -6.9676, -2.4795], [-2.8122, -5.4082, -2.1909], [7.4592, -8.9094, -4.9373], [0.7547, -7.4872, -4.9707], [4.097, -2.6414, -4.9466], [0.7367, -11.7734, -7.4045], [14.4513, -9.5924, -6.1913], [9.621, -4.8013, -6.1743], [6.9632, -4.073, -4.9511], [7.4776, -0.7487, -7.4672], [-0.7312, -11.7501, -4.9623], [11.7827, -10.3327, -4.9333], [2.6616, -13.6918, -7.3867], [5.5316, -2.6513, -7.3995], [4.0843, -12.2673, 0.0302], [0.7446, -2.1027, -2.4247], [4.7954, -9.6317, -1.2466], [0.0022, -4.8243, -1.2409], [-2.6647, -4.0279, 0.1169], [7.465, -10.3576, -2.4814], [-0.7197, -2.149, 0.0014], [2.176, -10.3446, 0.0449], [2.6861, -4.0628, -2.4382], [5.5261, -12.2763, -2.4435], [8.8854, -7.4643, -2.4996], [5.4288, -16.5684, -4.776], [0.0008, -14.4255, -3.722], [-4.7732, -9.5777, -3.7117], [2.1604, -18.5034, -2.4743], [2.6702, -15.1608, -4.9383], [4.0674, -16.5645, -2.4061], [6.9605, -5.5442, -2.5152], [-2.1525, -8.9218, -5.0931], [10.3487, -7.4624, -4.9342], [8.8777, -7.4629, -7.3666], [5.5324, -6.9442, -0.0784], [9.6364, -4.8043, -8.6522], [14.4164, -9.6345, -8.6549], [11.7821, -8.9056, -7.3777], [2.6563, -5.5352, -0.0023], [13.7207, -6.9402, -7.435], [6.9605, -5.5454, -7.3773], [7.4674, -8.8985, -0.0557], [0.8119, -7.4774, 0.1918], [-5.5178, -12.2442, -0.0334], [0.7384, -11.7758, -2.5094], [-4.7924, -9.6013, -1.2417], [0.0045, -14.4148, -1.2532], [-2.6674, -13.6229, -0.1742], [-2.128, -10.3262, -2.4753], [-0.7375, -11.799, -0.0029], [-7.4471, -10.334, -0.0173], [2.6445, -13.6908, -2.4769], [-4.0843, -12.2633, -2.507], [8.9733, -17.1683, -7.6405], [-4.079, -6.9563, 0.0424], [9.6148, -14.4121, -8.6677], [4.8059, -9.6274, -8.6441], [2.1631, -8.9083, -7.434], [2.6324, -15.1606, 0.0012], [4.0649, -6.9696, -7.3926], [6.8879, -14.9604, -7.8314], [-2.1373, -8.8939, 0.0568], [0.7724, -17.0858, -0.0907], [-1.4295, -6.4993, -3.9167]]}}}, "along c": {"the hops in one period of r²SCAN's route, each in some orientation and sense": [7, 1, 5, 6, 3, 2, 3, 4, 4, 6, 5, 1], "limiting hop": {"r²SCAN": 7, "PBEsol": 7, "RPBE": 7}, "migration barrier, eV": {"r²SCAN": 2.39, "PBEsol": 2.33, "RPBE": 2.22, "spread": "0.18 eV, or 8% of their mean size"}, "each method's limiting saddle over the plain W interstitial, eV": {"r²SCAN": 1.66, "PBEsol": 1.54, "RPBE": 1.45}, "activation energy, with its formation, eV": {"r²SCAN": 7.65, "PBEsol": 7.45, "RPBE": 6.93, "spread": "0.72 eV, or 10% of their mean size"}, "r²SCAN migration volume": 3.8, "rates": {"r²SCAN unstable mode, i THz": 2.6, "r²SCAN Vineyard prefactor from form 1, in the fixed cell, THz": 4.6, "prefactor with thermal expansion, as used, THz": 25.0, "log10 of the passages over one such saddle each way, per second, over the number of defects in the lowest form": {"100 °C": {"r²SCAN": -18.9, "PBEsol": -18.1, "RPBE": -16.5, "spread": 2.4}, "300 °C": {"r²SCAN": -7.6, "PBEsol": -7.1, "RPBE": -6.1, "spread": 1.5}, "400 °C": {"r²SCAN": -4.5, "PBEsol": -4.0, "RPBE": -3.2, "spread": 1.3}}}, "log10 of the defect's own diffusion coefficient at 300 °C, in cm²/s": {"r²SCAN": -23.5, "PBEsol": -22.9, "RPBE": -22.2}, "limiting saddle, in r²SCAN": {"moving atoms": [{"element": "Si", "off the straight line": 0.54, "neighbours": {"W": "1 at 2.13, 3 at 2.29, 1 at 2.34", "Si": "2 at 2.68"}, "Bader charge": 0.32, "Bader volume": 9.7}, {"element": "W", "off the straight line": 0.19, "neighbours": {"Si": "1 at 2.29, 1 at 2.47, 1 at 2.56, 1 at 2.84", "W": "1 at 2.44, 1 at 2.58, 1 at 2.81, 1 at 2.83, 1 at 2.93, 2 at 2.96"}, "Bader charge": 0.01, "Bader volume": 14.6}, {"element": "W", "off the straight line": 0.19, "neighbours": {"Si": "1 at 2.29, 1 at 2.47, 1 at 2.56, 1 at 2.84", "W": "1 at 2.44, 1 at 2.58, 1 at 2.81, 1 at 2.83, 1 at 2.93, 2 at 2.96"}, "Bader charge": 0.01, "Bader volume": 14.6}], "structure": {"elements, in order": "Si48W81", "positions": [[4.5737, -14.5127, -3.5226], [4.5736, -14.5127, -6.3584], [6.4038, -11.1799, -4.9405], [8.0641, -12.809, -7.4214], [6.4533, -8.0293, -7.417], [0.0144, -9.6134, -1.2285], [0.0005, -9.6309, -3.6948], [3.1988, -11.2424, -2.4747], [1.7236, -6.489, -2.3146], [3.2383, -8.0096, -4.9405], [1.712, -3.1686, -4.9405], [4.8666, -4.8169, -3.6974], [4.8666, -4.8169, -6.1836], [8.0098, -6.4369, -4.9405], [6.426, -1.6471, -4.9405], [8.0122, -3.1908, -7.4121], [6.4826, -17.5593, -7.2929], [4.8513, -4.817, -8.6499], [4.8178, -14.4229, -1.1927], [-1.595, -6.4291, -0.0844], [6.4457, -11.2394, -0.006], [8.0641, -12.809, -2.4595], [6.4533, -8.0293, -2.4641], [9.6173, -9.6305, -1.2319], [9.6501, -9.6087, -3.6795], [3.234, -1.6085, -2.4638], [1.6095, -16.0617, -2.4342], [12.7713, -8.0365, -4.9405], [1.5541, -12.8229, -4.9405], [9.65, -9.6086, -6.2016], [9.6173, -9.6305, -8.6491], [12.8522, -11.2268, -7.4171], [11.2278, -6.4435, -7.4467], [3.2069, -8.0117, -0.0278], [1.6273, -3.1995, -0.0144], [4.8178, -14.4229, -8.6883], [4.8513, -4.817, -1.231], [-1.595, -16.0473, 0.0844], [-3.1726, -11.2394, 0.0059], [-1.606, -12.8091, -2.469], [-3.1357, -7.941, -2.588], [0.0005, -9.6309, -6.1862], [0.0143, -9.6134, -8.6525], [3.1987, -11.2424, -7.4062], [1.7235, -6.489, -7.5664], [-6.4114, -8.0117, 0.0278], [1.6273, -12.8177, 0.0144], [-1.394, -4.2041, -4.9404], [3.9616, -12.1767, -4.9405], [10.4032, -11.7662, -7.4434], [4.8108, -9.6107, -6.1841], [9.977, -14.5393, -6.2317], [6.1055, -13.6087, -4.9406], [7.4796, -10.3719, -7.3971], [8.9654, -11.6519, -4.9405], [2.1194, -10.3275, -4.9405], [12.3682, -13.7036, -7.4413], [5.5255, -12.2801, -7.4569], [-0.6413, -7.4658, -2.5128], [5.5664, -6.9696, -4.9405], [0.3587, -4.921, -3.6493], [4.8108, -9.6107, -3.697], [2.1723, -8.9287, -2.4516], [2.7989, -5.5443, -4.9404], [4.155, -6.9755, -2.4519], [-2.6586, -5.4375, -2.5135], [7.4966, -8.8984, -4.9405], [0.8163, -7.5412, -4.9405], [4.1329, -2.671, -4.9405], [0.7156, -11.7613, -7.4249], [14.4479, -9.6113, -6.1785], [9.6021, -4.8226, -6.1829], [6.9833, -4.1014, -4.9405], [7.4706, -0.7108, -7.442], [-0.7408, -11.7621, -4.9405], [11.7908, -10.336, -4.9405], [2.5783, -13.6963, -7.4565], [5.5623, -2.656, -7.417], [4.0919, -12.2659, 0.0114], [0.785, -2.1479, -2.4376], [4.8285, -9.6279, -1.2245], [0.0307, -4.8062, -1.2301], [-2.63, -4.0835, 0.0387], [7.4796, -10.372, -2.4839], [-0.7092, -2.1524, 0.0005], [2.1672, -10.3529, 0.0146], [2.75, -4.0854, -2.4396], [5.5256, -12.2801, -2.4241], [8.8965, -7.4772, -2.4653], [5.3501, -16.5495, -4.9405], [-0.0161, -14.4408, -3.6981], [-4.7886, -9.6112, -3.7025], [2.1556, -18.5262, -2.4501], [2.5578, -15.1891, -4.9405], [4.0831, -16.637, -2.3742], [6.9858, -5.5531, -2.4643], [-2.1655, -8.9949, -4.9405], [10.3243, -7.474, -4.9405], [8.8965, -7.4772, -7.4157], [5.5788, -6.9689, 0.0099], [9.6029, -4.826, -8.6536], [14.4723, -9.5991, -8.6403], [11.7738, -8.9079, -7.4309], [2.6802, -5.5356, -0.0029], [13.7014, -7.0188, -7.5068], [6.9858, -5.5531, -7.4167], [7.4827, -8.8919, 0.0064], [0.7328, -7.4795, 0.0282], [-5.5263, -12.2658, -0.0114], [0.7157, -11.7612, -2.4561], [-4.7641, -9.5991, -1.2407], [-0.0153, -14.4442, -1.2274], [-2.63, -13.7017, -0.0388], [-2.1477, -10.3291, -2.439], [-0.7092, -11.7707, -0.0005], [-7.451, -10.3529, -0.0146], [2.5783, -13.6963, -2.4246], [-4.056, -12.2743, -2.464], [8.9769, -17.084, -7.3682], [-4.0395, -6.9689, -0.0099], [9.6489, -14.4243, -8.6508], [4.8285, -9.6279, -8.6565], [2.1723, -8.9287, -7.4294], [2.6802, -15.1538, 0.0029], [4.1549, -6.9755, -7.429], [6.9596, -15.0558, -7.3675], [-2.1355, -8.8919, -0.0064], [0.7328, -17.0977, -0.0282], [-1.7299, -6.5224, -4.9405]]}}}}, "for reference, copper's vacancy, calculated alike": {"migration barrier, eV": {"r²SCAN": 0.81, "PBEsol": 0.82, "RPBE": 0.69}, "activation energy, with its formation, eV": {"r²SCAN": 1.96, "PBEsol": 2.07, "RPBE": 1.68}}, "doubts": ["Some of these results are doubtful; see the notes after them."], "notes_on_the_results": {"doubts": ["The potential's search left paths untried or unsettled that might be lower."]}, "run_times": ["r²SCAN relaxation of the crystal, and its stresses in each functional, in our DFT code (16 atoms): 306 s on 16 vCPUs (AMD EPYC).", "r²SCAN relaxation in our DFT code, 3 runs (128 to 129 atoms): 7 to 9 s each on one H200.", "r²SCAN single point, with a search for lower electronic states, in our DFT code, 3 runs (128 to 129 atoms): 18 to 20 s each on one H200.", "PBEsol single point, with a search for lower electronic states, in our DFT code, 3 runs (128 to 129 atoms): 13 to 15 s each on one H200.", "RPBE single point, with a search for lower electronic states, in our DFT code, 3 runs (128 to 129 atoms): 14 s each on one H200.", "r²SCAN vibrations in our DFT code, 2 runs (128 atoms): 17 to 18 s each on one H200.", "search for forms and paths on a learned potential (129 atoms): 5,893 s on 16 vCPUs (AMD EPYC).", "r²SCAN single points on proposed structures in our DFT code, 7 runs (129 atoms): 14 to 24 s each on one H100.", "r²SCAN relaxation in our DFT code, 6 runs (129 atoms): 12 to 17 s each on one H100.", "r²SCAN climbing-image elastic band in our DFT code, 10 runs (129 atoms): 29 to 61 s each on one H100.", "r²SCAN single point, with a search for lower electronic states, in our DFT code, 13 runs (129 atoms): 21 to 33 s each on one H100.", "PBEsol single point, with a search for lower electronic states, in our DFT code, 13 runs (129 atoms): 16 to 21 s each on one H100.", "RPBE single point, with a search for lower electronic states, in our DFT code, 13 runs (129 atoms): 16 to 24 s each on one H100.", "r²SCAN vibrations, for some of the atoms, in our DFT code, 40 runs (129 atoms): 118 to 148 s each on one H100.", "r²SCAN vibrations, for some of the atoms, in our DFT code, 7 runs (129 atoms): 3,172 to 8,105 s each on 16 vCPUs (AMD EPYC, Intel Xeon 6975P-C, Intel Xeon Platinum 8488C).", "search for forms and paths on a learned potential (129 atoms): 5,624 s on 32 vCPUs (AMD EPYC)."]}